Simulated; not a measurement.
{"formula": "Y2Sc2Ge2O", "space_group": "I4/mmm", "property": "magnetic ground state among collinear orders", "method": {"name": "r²SCAN", "program": "dft", "known_error": "On metals with no moment on V to Ni or in an f shell in our tests, it told rightly whether a magnet has a net moment or is an antiferromagnet in 4 of 7, gave moments to 7 of 18 that have no magnetic order, and made weak magnets' moments several times too large. Its competing phases and elements may have used one too. Put on one zero, their energies agreed within 0.13 meV per atom in nine of ten, but about one magnetic run in fifty ended in another state."}, "notes": ["The moments are spins alone, and a site's is that within a sphere whose radius is about 0.4 of its atom's shortest bond.", "The polarisation is averaged over about 0.1 eV.", "r²SCAN can give a metal moments that are too large, or that the real one lacks, and can choose the wrong order."], "caution": "Some of these results are doubtful; see the notes after them.", "values": {"magnetic_order": "ferromagnetic", "kind_of_order_is_decided_in_this_method": true, "net_moment_μB_per_formula_unit": 1.63, "magnetisation_T": 0.14, "site_moments_μB": {"Y": 0.18, "Sc": 0.14, "Ge": -0.05}, "spin_polarisation_at_fermi_level_percent": 36, "list_of_orders": [{"order": "parallel spins", "energy_meV_per_magnetic_atom": 0}, {"order": "another order (0.2 μB on only half of the Y)", "energy_meV_per_magnetic_atom": 10.7}, {"order": "spins opposed in all of the Y–Y pairs at 5.42 Å (no moment on Sc)", "energy_meV_per_magnetic_atom": 17.5}, {"order": "no moments", "energy_meV_per_magnetic_atom": 30}]}, "structure": {"cell": {"a": 4.226, "c": 15.543}, "sites": [["Y", "4e", 0, 0, 0.1742], ["Sc", "4c", 0, 0.5, 0], ["Ge", "4e", 0, 0, 0.37], ["O", "2a", 0, 0, 0]], "relaxed_in": "r²SCAN", "starting_structure": "a guess, made by putting other elements into another crystal's structure, and relaxing or resizing it with learned potentials"}, "ground_state": {"method": "r²SCAN", "program": "dft", "energy_above_hull_meV_per_atom": 0}, "notes_on_the_results": {"notes": ["By their coarse meshes of k-points, the list's energies can be several meV off.", "The pairs that O bridges at over 140° are Sc–O–Sc at 4.23 Å (180°); and Y–O–Y at 5.42 Å (180°).", "This is the lowest state found from 11 collinear starts. The list's distances and energies, per Y or Sc atom, are from rougher runs with fewer k-points, on the structure relaxed from parallel spins. With the two compared states relaxed and with the full k-points, the best other state lies 11.2 meV per Y or Sc atom higher."]}}